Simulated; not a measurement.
{"material": "amorphous Si₄₃Al₃₄Sc₁₆Ti₇ oxynitride with 16% N", "family": "silicate, aluminate and oxynitride glasses", "design": {"Al": 34, "Mg": 0, "Sr": 0, "La": 0, "Y": 0, "Sc": 16, "Ta": 0, "Ti": 7, "nitrogen": 16}, "nominal_atomic_percent": {"Si": 16.41, "Al": 12.97, "Sc": 6.11, "Ti": 2.67, "O": 51.94, "N": 9.89}, "method": "One small cell of this glass, which a learned potential quenched from the melt. r²SCAN in the DFT code relaxed the atoms without spin, in a cell whose volume the potential had set, and HSE06 was run on the result. A gap lies between a cell's highest filled and lowest empty levels at Γ, so tail and defect states count. The formation energy is from the elements' crystals and O₂ and N₂ molecules, with no correction. The quench is many orders of magnitude faster than any real melt's, and the glass has no hydrogen or pores, so a deposited film may be denser or lighter. This composition may crystallise, unmix or lose nitrogen when it is really melted.", "check_against_measurements": "None of these values has been checked against measurements.", "atoms_in_the_cell": {"Al": 11, "N": 8, "O": 42, "Sc": 5, "Si": 13, "Ti": 2}, "shows_crystalline_order": false, "formation_energy_ev_per_atom": -2.785, "r2scan_gap_ev": 2.057, "hse06_gap_ev": 3.179, "relaxation": {"converged": true, "steps": 6, "energy_change_ev": -0.107, "largest_force_left_ev_per_angstrom": 0.048}, "structure_from_the_learned_potential": {"cubic_cell_side_angstrom": 10.048, "positions_angstrom": {"Al": [[3.936, 1.923, 1.441], [9.808, 6.802, 1.726], [4.253, 7.617, 0.8], [5.985, 2.902, 9.42], [5.294, 3.212, 6.276], [3.44, 4.477, 8.193], [0.731, 3.924, 8.554], [8.816, 2.647, 9.874], [0.858, 2.468, 1.563], [7.372, 6.64, 5.7], [2.094, 9.674, 1.186]], "N": [[4.763, 1.601, 9.878], [2.917, 6.798, 4.504], [0.871, 7.903, 7.842], [7.441, 3.899, 0.126], [4.227, 4.723, 6.552], [7.051, 6.765, 7.467], [5.875, 9.419, 8.451], [8.072, 6.39, 1.61]], "O": [[0.672, 5.956, 2.909], [5.202, 7.122, 9.494], [5.049, 8.25, 2.243], [0.78, 7.812, 4.667], [8.211, 7.665, 4.527], [7.773, 4.109, 2.955], [3.789, 3.576, 1.896], [1.0, 4.827, 5.193], [0.653, 6.843, 0.286], [7.604, 0.624, 6.837], [9.515, 0.04, 4.742], [0.727, 0.553, 7.643], [3.402, 6.171, 1.179], [9.591, 8.533, 2.476], [5.765, 5.338, 1.78], [9.104, 2.916, 4.858], [9.311, 2.925, 8.065], [1.047, 3.097, 3.125], [9.711, 5.417, 8.306], [7.997, 4.993, 5.644], [2.231, 1.367, 1.362], [4.571, 4.323, 9.588], [3.567, 9.183, 0.226], [2.271, 8.876, 2.715], [2.29, 3.021, 8.059], [7.486, 1.379, 9.47], [9.358, 1.611, 1.276], [4.638, 7.759, 6.86], [4.736, 0.927, 2.592], [6.384, 3.038, 4.939], [2.011, 5.399, 8.578], [5.947, 6.441, 4.625], [2.913, 9.543, 5.258], [4.175, 1.82, 6.255], [7.124, 9.538, 2.244], [0.713, 9.567, 0.118], [5.72, 9.401, 4.475], [6.313, 3.295, 7.723], [0.458, 3.478, 0.191], [3.395, 0.136, 7.932], [8.693, 9.333, 8.898], [1.283, 2.21, 5.66]], "Sc": [[9.373, 1.319, 6.285], [7.811, 4.812, 7.954], [6.774, 7.281, 2.869], [4.72, 9.818, 6.118], [8.731, 9.831, 1.054]], "Si": [[7.363, 4.875, 1.523], [2.398, 8.439, 4.244], [0.806, 6.555, 8.768], [0.364, 9.265, 8.565], [9.457, 8.641, 4.127], [4.31, 4.862, 1.124], [5.78, 7.652, 8.106], [1.355, 6.151, 4.308], [5.617, 9.711, 2.898], [4.442, 0.133, 9.192], [0.672, 3.314, 4.624], [7.718, 3.798, 4.535], [7.391, 0.18, 8.351]], "Ti": [[2.448, 1.508, 7.007], [4.385, 6.31, 5.64]]}}, "structure_relaxed_by_dft": {"cubic_cell_side_angstrom": 10.048, "positions_angstrom": {"Al": [[3.928, 1.925, 1.453], [9.801, 6.779, 1.727], [4.271, 7.608, 0.792], [5.993, 2.888, 9.413], [5.287, 3.231, 6.265], [3.45, 4.522, 8.194], [0.713, 3.942, 8.569], [8.807, 2.653, 9.865], [0.857, 2.47, 1.566], [7.4, 6.636, 5.716], [2.105, 9.67, 1.168]], "N": [[4.746, 1.619, 9.885], [2.944, 6.767, 4.458], [0.853, 7.909, 7.832], [7.435, 3.911, 0.112], [4.223, 4.752, 6.537], [7.065, 6.772, 7.482], [5.867, 9.426, 8.452], [8.051, 6.388, 1.611]], "O": [[0.649, 5.905, 2.91], [5.168, 7.1, 9.452], [5.077, 8.238, 2.23], [0.807, 7.794, 4.654], [8.234, 7.658, 4.533], [7.778, 4.111, 2.953], [3.75, 3.58, 1.893], [1.032, 4.82, 5.201], [0.636, 6.859, 0.287], [7.645, 0.594, 6.863], [9.537, 0.023, 4.735], [0.702, 0.563, 7.635], [3.393, 6.18, 1.187], [9.596, 8.51, 2.478], [5.747, 5.303, 1.781], [9.112, 2.92, 4.856], [9.307, 2.927, 8.065], [1.065, 3.098, 3.138], [9.691, 5.423, 8.336], [8.018, 4.992, 5.65], [2.226, 1.359, 1.362], [4.559, 4.336, 9.59], [3.588, 9.187, 0.231], [2.28, 8.864, 2.69], [2.308, 3.027, 8.07], [7.452, 1.402, 9.469], [9.342, 1.616, 1.277], [4.651, 7.767, 6.837], [4.732, 0.915, 2.596], [6.39, 3.048, 4.938], [1.996, 5.407, 8.58], [5.976, 6.399, 4.641], [2.926, 9.521, 5.241], [4.158, 1.833, 6.264], [7.129, 9.541, 2.252], [0.718, 9.58, 0.113], [5.723, 9.372, 4.467], [6.296, 3.321, 7.719], [0.446, 3.485, 0.203], [3.37, 0.148, 7.941], [8.685, 9.346, 8.956], [1.286, 2.219, 5.674]], "Sc": [[9.365, 1.321, 6.269], [7.795, 4.826, 7.986], [6.799, 7.29, 2.892], [4.702, 9.811, 6.083], [8.74, 9.836, 1.072]], "Si": [[7.341, 4.868, 1.521], [2.416, 8.413, 4.223], [0.781, 6.569, 8.767], [0.352, 9.268, 8.563], [9.475, 8.629, 4.124], [4.292, 4.862, 1.121], [5.786, 7.663, 8.095], [1.376, 6.123, 4.282], [5.621, 9.703, 2.887], [4.44, 0.151, 9.187], [0.677, 3.313, 4.634], [7.727, 3.809, 4.537], [7.393, 0.186, 8.377]], "Ti": [[2.436, 1.528, 7.034], [4.407, 6.319, 5.626]]}}, "run_times": ["a learned potential's quench at 7 K/ps in LAMMPS, 4 melts to a run, 4 runs (398 to 401 atoms): 2,852 to 3,949 s each on 4 vCPUs (AMD EPYC, Intel Xeon).", "a learned potential's quench of 6 small cells in LAMMPS (81 atoms): 189 s on 4 vCPUs (AMD EPYC).", "r²SCAN relaxation, 6 runs (79 to 81 atoms): 16 to 123 s each on 16 vCPUs (AMD EPYC, Intel Xeon).", "r²SCAN single point, 6 runs (79 to 81 atoms): 9 to 19 s each on 16 vCPUs (Intel Xeon).", "HSE06 single point, 6 runs (79 to 81 atoms): 12 to 36 s each on 16 vCPUs (AMD EPYC, Intel Xeon)."]}